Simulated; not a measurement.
{"series": "Diffusion of C in place of Si, with one Si vacancy, along grain boundaries of NiSi (MnP type)", "what_changes": "the boundary", "about": "These values are gathered from the members' own records, and the series may have further members that aren't given here. A pair of members is compared in the methods that have both. The methods disagree on it if two put it in opposite orders, each by more than any stated margin, and it's otherwise too close to tell if one is within that margin. Signs are counted likewise. A percentage is null where the mean size is within the margin. Agreement between methods doesn't show that they're right.", "quantities": [{"quantity": "migration barrier in the easiest direction, in eV", "methods_and_checks": ["r²SCAN forms and saddles in the DFT code, from a learned potential's search, with the other methods as single points on those structures, scaled to their own lattices. They're at 0 K, with one defect in a small periodic cell. Each migration barrier counts from the lowest state in its own cell, so a boundary that binds the mover can have a higher one than the crystal and still carry more. A migration barrier leaves out the cost of forming the defect. Antisites weren't sought beside a guest, while one of the host's own defects stands for any small group that was found with that atom less or more. Too few measurements could be compared to pass or fail our migration barriers in conducting compounds. The mean error of r²SCAN was 1.56 eV for 3 loosely measured activation energies of guests in films of TiN (205% of their size, with all of ours too high). Such measurements disagree widely, and a film may have open gaps between its grains."], "members": [{"member": "(011) twin boundary", "r²SCAN": 1.39, "PBEsol": 1.38, "RPBE": 1.25}, {"member": "(101) twin boundary", "r²SCAN": 0.88, "PBEsol": 0.84, "RPBE": 0.81}, {"member": "(110) twin boundary", "r²SCAN": 1.47, "PBEsol": 1.36, "RPBE": 1.32}, {"member": "(111) twin boundary", "note": "For C in place of Si, with one Si vacancy, at the boundary: its route along [1-10] passes a form with an atom on another element's site, and such routes weren't sought systematically. At the boundary a lone Si vacancy's lowest route passes through antisites in r²SCAN. Those weren't sought systematically beside the guest, so the guest's barrier may be too high, and its values don't compare with that vacancy's.", "r²SCAN": 1.94, "PBEsol": 2.18, "RPBE": 1.7}], "agreement": {"margin": 0.05, "all methods": {"on_each_member's_sign": {"agree": 4, "disagree": 0}, "on_each_pair's_order": {"agree": 5, "disagree": 0, "too_close_to_tell": 1}}, "PBEsol against r²SCAN": {"on_each_member's_sign": {"agree": 4, "disagree": 0}, "on_each_pair's_order": {"agree": 5, "disagree": 0, "too_close_to_tell": 1}, "mean_difference": 0.02, "mean_absolute_difference_as_percent_of_the_mean_size": 7.0, "mean_absolute_difference_in_changes_between_members_as_percent_of_their_mean_size": 33.1}, "RPBE against r²SCAN": {"on_each_member's_sign": {"agree": 4, "disagree": 0}, "on_each_pair's_order": {"agree": 6, "disagree": 0}, "mean_difference": -0.15, "mean_absolute_difference_as_percent_of_the_mean_size": 10.6, "mean_absolute_difference_in_changes_between_members_as_percent_of_their_mean_size": 16.0}}}, {"quantity": "segregation energy of the lowest state, in eV (negative where it's bound)", "methods_and_checks": ["r²SCAN forms and saddles in the DFT code, from a learned potential's search, with the other methods as single points on those structures, scaled to their own lattices. They're at 0 K, with one defect in a small periodic cell. Each migration barrier counts from the lowest state in its own cell, so a boundary that binds the mover can have a higher one than the crystal and still carry more. A migration barrier leaves out the cost of forming the defect. Antisites weren't sought beside a guest, while one of the host's own defects stands for any small group that was found with that atom less or more. Too few measurements could be compared to pass or fail our migration barriers in conducting compounds. The mean error of r²SCAN was 1.56 eV for 3 loosely measured activation energies of guests in films of TiN (205% of their size, with all of ours too high). Such measurements disagree widely, and a film may have open gaps between its grains. "], "members": [{"member": "(011) twin boundary", "r²SCAN": -0.72, "PBEsol": -0.75, "RPBE": -0.65}, {"member": "(101) twin boundary", "r²SCAN": -0.24, "PBEsol": -0.16, "RPBE": -0.22}, {"member": "(110) twin boundary", "r²SCAN": -1.69, "PBEsol": -1.65, "RPBE": -1.53}, {"member": "(111) twin boundary", "note": "For C in place of Si, with one Si vacancy, at the boundary: its route along [1-10] passes a form with an atom on another element's site, and such routes weren't sought systematically. At the boundary a lone Si vacancy's lowest route passes through antisites in r²SCAN. Those weren't sought systematically beside the guest, so the guest's barrier may be too high, and its values don't compare with that vacancy's.", "r²SCAN": -1.16, "PBEsol": -1.53, "RPBE": -1.11}], "agreement": {"margin": 0.05, "all methods": {"on_each_member's_sign": {"agree": 4, "disagree": 0}, "on_each_pair's_order": {"agree": 6, "disagree": 0}}, "PBEsol against r²SCAN": {"on_each_member's_sign": {"agree": 4, "disagree": 0}, "on_each_pair's_order": {"agree": 6, "disagree": 0}, "mean_difference": -0.07, "mean_absolute_difference_as_percent_of_the_mean_size": 13.6, "mean_absolute_difference_in_changes_between_members_as_percent_of_their_mean_size": 29.6}, "RPBE against r²SCAN": {"on_each_member's_sign": {"agree": 4, "disagree": 0}, "on_each_pair's_order": {"agree": 6, "disagree": 0}, "mean_difference": 0.075, "mean_absolute_difference_as_percent_of_the_mean_size": 7.9, "mean_absolute_difference_in_changes_between_members_as_percent_of_their_mean_size": 9.2}}}, {"quantity": "migration barrier in the easiest direction less the perfect crystal's, in eV", "methods_and_checks": ["r²SCAN forms and saddles in the DFT code, from a learned potential's search, with the other methods as single points on those structures, scaled to their own lattices. They're at 0 K, with one defect in a small periodic cell. Each migration barrier counts from the lowest state in its own cell, so a boundary that binds the mover can have a higher one than the crystal and still carry more. A migration barrier leaves out the cost of forming the defect. Antisites weren't sought beside a guest, while one of the host's own defects stands for any small group that was found with that atom less or more. Too few measurements could be compared to pass or fail our migration barriers in conducting compounds. The mean error of r²SCAN was 1.56 eV for 3 loosely measured activation energies of guests in films of TiN (205% of their size, with all of ours too high). Such measurements disagree widely, and a film may have open gaps between its grains."], "members": [{"member": "(011) twin boundary", "r²SCAN": 0.55, "PBEsol": 0.47, "RPBE": 0.5}, {"member": "(101) twin boundary", "r²SCAN": 0.04, "PBEsol": -0.07, "RPBE": 0.05}, {"member": "(110) twin boundary", "r²SCAN": 0.63, "PBEsol": 0.46, "RPBE": 0.56}, {"member": "(111) twin boundary", "note": "For C in place of Si, with one Si vacancy, at the boundary: its route along [1-10] passes a form with an atom on another element's site, and such routes weren't sought systematically. At the boundary a lone Si vacancy's lowest route passes through antisites in r²SCAN. Those weren't sought systematically beside the guest, so the guest's barrier may be too high, and its values don't compare with that vacancy's.", "r²SCAN": 1.1, "PBEsol": 1.27, "RPBE": 0.94}], "agreement": {"margin": 0.05, "all methods": {"on_each_member's_sign": {"agree": 3, "disagree": 0, "too_close_to_tell": 1}, "on_each_pair's_order": {"agree": 5, "disagree": 0, "too_close_to_tell": 1}}, "PBEsol against r²SCAN": {"on_each_member's_sign": {"agree": 3, "disagree": 0, "too_close_to_tell": 1}, "on_each_pair's_order": {"agree": 5, "disagree": 0, "too_close_to_tell": 1}, "mean_difference": -0.0475, "mean_absolute_difference_as_percent_of_the_mean_size": 22.8, "mean_absolute_difference_in_changes_between_members_as_percent_of_their_mean_size": 32.2}, "RPBE against r²SCAN": {"on_each_member's_sign": {"agree": 3, "disagree": 0, "too_close_to_tell": 1}, "on_each_pair's_order": {"agree": 6, "disagree": 0}, "mean_difference": -0.0675, "mean_absolute_difference_as_percent_of_the_mean_size": 12.5, "mean_absolute_difference_in_changes_between_members_as_percent_of_their_mean_size": 16.3}}}, {"quantity": "activation energy of that mover's dilute flux in the easiest direction less the perfect crystal's, in eV (with the segregation energy counted)", "methods_and_checks": ["r²SCAN forms and saddles in the DFT code, from a learned potential's search, with the other methods as single points on those structures, scaled to their own lattices. They're at 0 K, with one defect in a small periodic cell. Each migration barrier counts from the lowest state in its own cell, so a boundary that binds the mover can have a higher one than the crystal and still carry more. A migration barrier leaves out the cost of forming the defect. Antisites weren't sought beside a guest, while one of the host's own defects stands for any small group that was found with that atom less or more. Too few measurements could be compared to pass or fail our migration barriers in conducting compounds. The mean error of r²SCAN was 1.56 eV for 3 loosely measured activation energies of guests in films of TiN (205% of their size, with all of ours too high). Such measurements disagree widely, and a film may have open gaps between its grains. "], "members": [{"member": "(011) twin boundary", "r²SCAN": -0.17, "PBEsol": -0.29, "RPBE": -0.15}, {"member": "(101) twin boundary", "r²SCAN": -0.2, "PBEsol": -0.23, "RPBE": -0.18}, {"member": "(110) twin boundary", "r²SCAN": -1.06, "PBEsol": -1.2, "RPBE": -0.97}, {"member": "(111) twin boundary", "note": "For C in place of Si, with one Si vacancy, at the boundary: its route along [1-10] passes a form with an atom on another element's site, and such routes weren't sought systematically. At the boundary a lone Si vacancy's lowest route passes through antisites in r²SCAN. Those weren't sought systematically beside the guest, so the guest's barrier may be too high, and its values don't compare with that vacancy's.", "r²SCAN": -0.05, "PBEsol": -0.26, "RPBE": -0.17}], "agreement": {"margin": 0.05, "all methods": {"on_each_member's_sign": {"agree": 3, "disagree": 0, "too_close_to_tell": 1}, "on_each_pair's_order": {"agree": 3, "disagree": 0, "too_close_to_tell": 3}}, "PBEsol against r²SCAN": {"on_each_member's_sign": {"agree": 3, "disagree": 0, "too_close_to_tell": 1}, "on_each_pair's_order": {"agree": 3, "disagree": 0, "too_close_to_tell": 3}, "mean_difference": -0.125, "mean_absolute_difference_as_percent_of_the_mean_size": 33.8, "mean_absolute_difference_in_changes_between_members_as_percent_of_their_mean_size": 18.3}, "RPBE against r²SCAN": {"on_each_member's_sign": {"agree": 3, "disagree": 0, "too_close_to_tell": 1}, "on_each_pair's_order": {"agree": 3, "disagree": 0, "too_close_to_tell": 3}, "mean_difference": 0.0025, "mean_absolute_difference_as_percent_of_the_mean_size": 16.9, "mean_absolute_difference_in_changes_between_members_as_percent_of_their_mean_size": 20.6}}}]}